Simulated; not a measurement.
{"series": "Reactions with Al(CH3)2Cl in the gas: exchange of ligands, by its Al–Cl, at a precursor's dmap", "what_changes": "the precursor, which may be a fragment of one or the product of its earlier exchanges, and may never have been made", "about": "These values are gathered from the members' own records, and the series may have further members that aren't given here. A pair of members is compared in the methods that have both. The methods disagree on it if two put it in opposite orders, each by more than any stated margin, and it's otherwise too close to tell if one is within that margin. Signs are counted likewise. A percentage is null where the mean size is within the margin. Agreement between methods doesn't show that they're right.", "quantities": [{"quantity": "the reaction's enthalpy at 298 K, in kJ/mol", "methods_and_checks": ["Single points in def2-TZVPD in PySCF, on ωB97X-D3(BJ) structures (or in a few cases ωB97X-V's) that the learned potential OrbMol-v2 proposed, with harmonic thermal terms. Each is one reaction of free molecules in the gas, which was listed by rule, and the pair may react faster in another way. Against measurements on small molecules, ωB97M-V missed three of our five marks. Its reaction enthalpies are off by 7 kJ/mol on average (8%) in 27 cases with no transition metal, which passed, and by 20 (24%) in 14 with one, which missed. Its 16 rates of abstraction are off threefold on average, which passed. Its 12 other rates are off twentyfold, and their changes between like cases by 106%, which missed. The worst are its only two of transition metals: Ti(NMe2)4 with NH3 is ten million times too slow, for no known reason, and Fe(CO)4 with H2, which changes spin, 20,000 times too fast. Its 20 activation energies are off by 7 kJ/mol (42%), which missed. In that order CCSD(T), which lacks that Ti case, is off by 6%, 16%, elevenfold, eightfold and 21%. Four more cases have no calculated rate. Nearly all the rates are of silanes and germanes, and none is of Mo, W, Ru, Rh or Ir, nor of an exchange between centres, a silylation, an addition to an oxo or a transfer of O."], "members": [{"member": "Cu(dmap)2 + Al(CH3)2Cl → Cu(dmap)Cl + Al(dmap)(CH3)2 (dmap is 1-dimethylamino-2-propoxide, C5H12NO)", "note": "Its own record has doubts.", "ωB97M-V": -66.8, "PW6B95-D3(BJ)": -70.5, "PBE0-D3(BJ)": -68.6, "r²SCAN-D4": -63.4}, {"member": "Ni(dmap)2 + Al(CH3)2Cl → Ni(dmap)Cl + Al(dmap)(CH3)2 (dmap is 1-dimethylamino-2-propoxide, C5H12NO) (Ni(dmap)Cl as a triplet)", "note": "Its own record has doubts.", "ωB97M-V": -59.4, "PW6B95-D3(BJ)": -62.8, "PBE0-D3(BJ)": -68.6, "r²SCAN-D4": -48.2}], "agreement": {"margin": 4.0, "all methods": {"on_each_member's_sign": {"agree": 2, "disagree": 0}, "on_each_pair's_order": {"agree": 0, "disagree": 0, "too_close_to_tell": 1}}, "PW6B95-D3(BJ) against ωB97M-V": {"on_each_member's_sign": {"agree": 2, "disagree": 0}, "on_each_pair's_order": {"agree": 1, "disagree": 0}, "mean_difference": -3.55, "mean_absolute_difference_as_percent_of_the_mean_size": 5.6, "mean_absolute_difference_in_changes_between_members_as_percent_of_their_mean_size": 4.1}, "PBE0-D3(BJ) against ωB97M-V": {"on_each_member's_sign": {"agree": 2, "disagree": 0}, "on_each_pair's_order": {"agree": 0, "disagree": 0, "too_close_to_tell": 1}, "mean_difference": -5.5, "mean_absolute_difference_as_percent_of_the_mean_size": 8.7, "mean_absolute_difference_in_changes_between_members_as_percent_of_their_mean_size": 100.0}, "r²SCAN-D4 against ωB97M-V": {"on_each_member's_sign": {"agree": 2, "disagree": 0}, "on_each_pair's_order": {"agree": 1, "disagree": 0}, "mean_difference": 7.3, "mean_absolute_difference_as_percent_of_the_mean_size": 11.6, "mean_absolute_difference_in_changes_between_members_as_percent_of_their_mean_size": 105.4}}}]}